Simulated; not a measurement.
{"material": "I4₁/amd HfSiO₄(100) on Fm-3m PbSe(110)", "family": "junctions of semiconductors and insulators", "design": {"substrate": "PbSe", "film": "HfSiO4", "fit": 1}, "method": "One abrupt interface between two stoichiometric slabs in vacuum, at 0 K, with the film strained to the substrate. Indices are on the axes of each space group's standard setting. Each crystal was relaxed beforehand in r²SCAN+rVV10 in VASP. The learned potential PET-MAD ranked its faces and endings, and with D3 chose the arrangement, and but for magnetic metals and some other magnets set the film's thinning and inner displacements and each slab's far face, which DFT holds as they are. r²SCAN+rVV10 in our DFT code (PAW, 480 eV, dipole correction) relaxed up to 6 Å on each side of the interface, and the same atoms of each slab alone, for up to three pairs of endings. The values are those of the pair with the highest work of separation less the cost of its two cuts, which is the potential's less what the bare slabs gain in DFT. Band edges are those of the unstrained bulk crystals in HSE06, plus any spin–orbit shift, lined up by the atoms' potentials in each slab's middle, and followed to the interface along any field there. The spin–orbit shifts of PbSe are HSE06's own, on that build. They're how far the whole zone's edges move, against the mean potential, when the coupling is turned on. The spin–orbit shifts of HfSiO₄ are from r²SCAN in VASP.", "check_against_measurements": {"summary": "The valence offsets were compared with published measurements on 103 pairs, whatever face was measured, and the conduction offsets on 40, many of them derived from measured gaps. They were 0.91 and 0.93 eV off (root mean square). Half of the valence offsets were within 0.38 eV, but 19 missed by over 1 eV, and the worst by 3.9 eV. Sorted afterwards, those with a face that is said to be made neutral by a partly filled plane, or with a warning of a field, did no better than predicting no change, and those with a gap of over 6 eV were about 1.2 eV off. The work and the dipole are unchecked. About a fifth of the library was added after this comparison: most of its magnets, ordered alloys and semimetals, every crystal of over 24 atoms, and those with Pr, Nd or a noble gas.", "properties": {"valence offset": {"bar": "missed, with a mean error in a change of 0.92 eV, against a bar of 0.35 and 1.76 for predicting no change", "least_change_taken_as_resolved": "0.95 eV"}, "conduction offset": {"bar": "missed, with a mean error in a change of 0.70 eV, against a bar of 0.35 and 1.42 for predicting no change", "least_change_taken_as_resolved": "0.95 eV"}}}, "known_limit": "Our DFT code often warns that a k-mesh, which is shifted off Γ, lacks the crystal's symmetry. For 107 bulk crystals with that warning, the HSE06 gaps were within 0.1 eV of VASP's. Its effect on the slabs is untested.", "warnings": ["Nothing tests how far the two crystals would react in time, or whether this interface could be grown. Other faces, endings or oxygen contents can give very different values."], "caution": "Some of these results are doubtful; see the notes after them.", "substrate": {"formula": "PbSe", "space_group": "Fm-3m", "lattice_lengths_A": [6.145, 6.145, 6.145], "face": "(110)", "cells_in_the_ending": 1, "outer_planes_before_relaxing": "PbSe, PbSe at 2.2 Å", "on_the_relaxed_bare_face": "each element's outermost atom lies at a depth of 0.0 Å for Se and 0.0 Å for Pb", "hse06_gap_eV": 0.15, "r2scan_rvv10_gap_without_spin_orbit_coupling_eV": 0.57, "spin_orbit_coupling_included": true, "bare_ionisation_energy_eV": 4.61, "bare_electron_affinity_eV": 4.46}, "film": {"formula": "HfSiO4", "space_group": "I4_1/amd", "lattice_lengths_A": [6.557, 6.557, 5.963], "face": "(100)", "cells_in_the_ending": 1, "outer_planes_before_relaxing": "O₂, Hf₂Si₂O₄ at 1.2 Å, O₂ at 2.4 Å", "on_the_relaxed_bare_face": "each element's outermost atom lies at a depth of 0.0 Å for O, 1.0 Å for Si and 1.2 Å for Hf", "note": "The lattice lengths are the unstrained crystal's, and the bare levels the strained film's.", "hse06_gap_eV": 7.28, "r2scan_rvv10_gap_without_spin_orbit_coupling_eV": 6.06, "spin_orbit_coupling_included": true, "bare_ionisation_energy_eV": 9.09, "bare_electron_affinity_eV": 1.81}, "fit": "2 cells of HfSiO₄(100) on 3 of PbSe(110), with [001] along [001], in 80.1 Å² and 210 atoms; the film is strained by +3.1% and −0.6% in the plane and −0.8% along its normal", "values": {"valence_offset_eV": -3.81, "conduction_offset_eV": 3.31, "work_of_separation_J_per_m2": 0.97, "shortest_distance_across_A": 2.33, "interface_dipole_eV": 0.66, "alignment": "straddling (type I), with the lower conduction edge in PbSe and the higher valence edge in PbSe"}, "standard_errors": {}, "definitions": {"valence_offset_eV": "The film's valence edge less the substrate's.", "conduction_offset_eV": "The film's conduction edge less the substrate's.", "work_of_separation_J_per_m2": "The energy to part the interface into two relaxed slabs, with the film still strained.", "shortest_distance_across_A": "The shortest distance between an atom of the substrate and one of the film.", "interface_dipole_eV": "How far joining raises the film's levels against the substrate's, from where a common vacuum level puts them."}, "search": ["the learned potential PET-MAD, with D3's dispersion, relaxed 32 placings, and has a work of separation of 0.97 J/m² for this one", "PbSe ends, before relaxing and in one cell of its face, in PbSe, PbSe at 2.2 Å", "HfSiO₄ ends, before relaxing and in one cell of its face, in O₂, Hf₂Si₂O₄ at 1.2 Å, O₂ at 2.4 Å"], "other_endings": [], "bonding": "shortest distance across 2.33 Å (O–Pb, the film's atom first); contacts within 1.17 times their covalent radii and 0.7 Å of both atoms' shortest: O–Pb 3.7 per nm² at 2.33–2.39 Å, Hf–Se 3.7 per nm² at 2.94–3.01 Å", "structure": {"cell_A": [[0.0, 6.145, 0.0], [-13.036, 0.0, 0.0], [0.0, 0.0, 56.0]], "symbols": "Pb Se Pb Se Pb Se Pb Se Pb Se Pb Se Pb Se Pb Se Pb Se Pb Se Pb Se Pb Se Pb Se Pb Se Pb Se Pb Se Pb Se Pb Se Pb Se Pb Se Pb Se Pb Se Pb Se Pb Se Pb Se Pb Se Pb Se Pb Se Pb Se Pb Se Pb Se Pb Se Pb Se O O Hf Hf Si Si O O O O O O O O Hf Hf Si Si O O O O O O O O Hf Hf Si Si O O O O O O O O Hf Hf Si Si O O O O O O O O Hf Hf Si Si O O O O O O O O Hf Hf Si Si O O O O O O O O Hf Hf Si Si O O O O O O O O Hf Hf Si Si O O O O O O O O Hf Hf Si Si O O O O O O O O Hf Hf Si Si O O O O O O O O Hf Hf Si Si O O O O O O O O Hf Hf Si Si O O O O O O", "substrate_atoms": 66, "positions_from_the_learned_potential_A": [[-8.69, 0.2, 6.98], [-8.69, 2.99, 6.94], [-6.52, 3.08, 8.89], [-6.52, 6.14, 8.91], [-8.69, 0.03, 11.29], [-8.69, 3.04, 11.29], [-6.52, 3.07, 13.38], [-6.52, 0.0, 13.38], [-8.69, 0.0, 15.55], [-8.69, 3.07, 15.55], [-6.52, 3.07, 17.72], [-6.52, 0.0, 17.72], [-8.69, 0.0, 19.89], [-8.69, 3.07, 19.89], [-6.52, 3.07, 22.07], [-6.52, 0.0, 22.07], [-8.68, 6.14, 24.23], [-8.63, 3.07, 24.28], [-6.52, 3.04, 26.45], [-6.52, 0.01, 26.22], [-8.55, 0.01, 28.51], [-8.84, 3.02, 28.77], [-4.34, 0.2, 6.98], [-4.35, 2.99, 6.94], [-2.18, 3.08, 8.89], [-2.17, 6.14, 8.91], [-4.34, 0.03, 11.29], [-4.34, 3.04, 11.29], [-2.17, 3.07, 13.38], [-2.17, 0.0, 13.38], [-4.35, 0.0, 15.55], [-4.35, 3.07, 15.55], [-2.17, 3.07, 17.72], [-2.17, 0.0, 17.72], [-4.35, 0.0, 19.89], [-4.35, 3.07, 19.89], [-2.17, 3.07, 22.07], [-2.17, 0.0, 22.07], [-4.36, 6.14, 24.23], [-4.4, 3.07, 24.28], [-2.22, 3.08, 26.67], [-2.31, 6.13, 26.4], [-4.49, 0.0, 28.52], [-4.2, 3.01, 28.77], [-13.03, 0.2, 6.98], [-0.0, 2.99, 6.94], [-10.87, 3.08, 8.89], [-10.86, 6.14, 8.91], [-13.03, 0.03, 11.29], [-13.03, 3.04, 11.29], [-10.86, 3.07, 13.38], [-10.86, 0.0, 13.38], [0.0, 0.0, 15.55], [0.0, 3.07, 15.55], [-10.86, 3.07, 17.72], [-10.86, 0.0, 17.72], [0.0, 0.0, 19.89], [0.0, 3.07, 19.89], [-10.86, 3.07, 22.07], [-10.86, 0.0, 22.07], [-0.01, 0.0, 24.21], [-0.0, 3.07, 24.16], [-10.83, 3.09, 26.68], [-10.73, 6.13, 26.41], [-0.0, 6.14, 28.25], [-13.04, 3.18, 28.7], [-3.25, 2.61, 49.06], [-6.5, 3.56, 49.06], [-6.5, 5.28, 47.85], [-3.25, 0.89, 47.85], [-3.25, 3.83, 48.02], [-6.5, 2.34, 48.02], [-4.43, 5.0, 48.03], [-5.32, 1.18, 48.02], [-2.06, 4.99, 48.03], [-1.17, 1.18, 48.03], [-6.51, 3.36, 46.68], [-3.25, 2.82, 46.68], [-13.03, 5.8, 45.85], [-3.25, 0.38, 45.85], [-3.25, 2.34, 44.65], [-13.02, 3.83, 44.65], [-13.03, 0.77, 44.65], [-3.24, 5.4, 44.65], [-1.2, 1.87, 44.64], [-2.04, 4.3, 44.64], [-5.3, 1.86, 44.64], [-4.46, 4.31, 44.64], [-3.23, 0.34, 43.43], [-0.01, 5.83, 43.43], [-3.27, 2.76, 42.6], [-13.0, 3.41, 42.6], [-13.02, 5.39, 41.39], [-3.25, 0.78, 41.39], [-3.24, 3.86, 41.39], [-13.03, 2.32, 41.39], [-4.44, 4.96, 41.39], [-5.31, 1.22, 41.39], [-2.03, 4.94, 41.39], [-1.21, 1.23, 41.39], [-6.49, 3.41, 40.18], [-3.27, 2.76, 40.18], [-0.01, 5.83, 39.35], [-3.22, 0.34, 39.35], [-3.24, 2.32, 38.14], [-13.03, 3.85, 38.14], [-13.02, 0.78, 38.14], [-3.25, 5.39, 38.14], [-1.18, 1.89, 38.14], [-2.05, 4.29, 38.14], [-5.28, 1.87, 38.14], [-4.47, 4.3, 38.14], [-3.23, 0.34, 36.93], [-0.01, 5.83, 36.93], [-3.27, 2.76, 36.09], [-13.0, 3.41, 36.09], [-13.02, 5.38, 34.91], [-3.24, 0.78, 34.91], [-3.25, 3.85, 34.89], [-13.02, 2.32, 34.89], [-4.46, 4.95, 34.87], [-5.3, 1.22, 34.87], [-2.04, 4.93, 34.88], [-1.2, 1.24, 34.88], [-6.51, 3.42, 33.69], [-3.26, 2.75, 33.66], [-13.03, 5.83, 32.88], [-3.22, 0.34, 32.85], [-3.25, 2.29, 31.65], [-6.5, 3.89, 31.72], [-6.5, 0.76, 31.59], [-3.23, 5.39, 31.64], [-1.19, 1.9, 31.6], [-2.06, 4.24, 31.57], [-5.32, 1.89, 31.61], [-4.46, 4.3, 31.66], [-3.21, 0.37, 30.47], [-6.5, 5.79, 30.4], [-9.76, 2.61, 49.06], [-13.02, 3.56, 49.06], [-13.02, 5.28, 47.85], [-9.76, 0.89, 47.85], [-9.76, 3.83, 48.02], [-13.02, 2.34, 48.02], [-10.94, 5.0, 48.03], [-11.84, 1.18, 48.02], [-8.58, 4.99, 48.03], [-7.69, 1.18, 48.03], [-13.02, 3.36, 46.68], [-9.77, 2.82, 46.68], [-6.51, 5.8, 45.85], [-9.76, 0.38, 45.85], [-9.76, 2.34, 44.65], [-6.51, 3.83, 44.65], [-6.51, 0.77, 44.65], [-9.76, 5.4, 44.65], [-7.71, 1.87, 44.64], [-8.56, 4.3, 44.64], [-11.81, 1.86, 44.64], [-10.98, 4.31, 44.64], [-9.74, 0.34, 43.43], [-6.53, 5.83, 43.43], [-9.79, 2.76, 42.6], [-6.48, 3.41, 42.6], [-6.5, 5.39, 41.39], [-9.77, 0.78, 41.39], [-9.76, 3.86, 41.39], [-6.51, 2.32, 41.39], [-10.96, 4.96, 41.39], [-11.83, 1.22, 41.39], [-8.54, 4.94, 41.39], [-7.72, 1.23, 41.39], [-13.0, 3.41, 40.18], [-9.79, 2.76, 40.18], [-6.53, 5.83, 39.35], [-9.74, 0.34, 39.35], [-9.76, 2.32, 38.14], [-6.51, 3.85, 38.14], [-6.5, 0.78, 38.14], [-9.77, 5.39, 38.14], [-7.7, 1.89, 38.14], [-8.57, 4.29, 38.14], [-11.8, 1.87, 38.14], [-10.98, 4.3, 38.14], [-9.74, 0.34, 36.93], [-6.53, 5.83, 36.93], [-9.79, 2.76, 36.09], [-6.48, 3.41, 36.09], [-6.5, 5.4, 34.91], [-9.77, 0.78, 34.91], [-9.76, 3.85, 34.89], [-6.5, 2.31, 34.9], [-10.97, 4.95, 34.87], [-11.82, 1.22, 34.88], [-8.55, 4.94, 34.88], [-7.71, 1.23, 34.88], [-13.02, 3.41, 33.66], [-9.76, 2.75, 33.66], [-6.51, 5.83, 32.83], [-9.78, 0.34, 32.85], [-9.75, 2.29, 31.65], [-13.02, 3.86, 31.63], [-13.02, 0.78, 31.66], [-9.78, 5.39, 31.64], [-7.69, 1.9, 31.59], [-8.55, 4.3, 31.66], [-11.82, 1.9, 31.6], [-10.95, 4.24, 31.58], [-9.81, 0.37, 30.47], [-13.02, 5.78, 30.52]], "relaxed_positions_A": [[-8.69, 0.2, 6.98], [-8.69, 2.99, 6.94], [-6.52, 3.08, 8.89], [-6.52, 6.14, 8.91], [-8.69, 0.03, 11.29], [-8.69, 3.04, 11.29], [-6.52, 3.07, 13.38], [-6.52, 0.0, 13.38], [-8.69, 0.0, 15.55], [-8.69, 3.07, 15.55], [-6.52, 3.07, 17.72], [-6.52, 0.0, 17.72], [-8.69, 0.0, 19.89], [-8.69, 3.07, 19.89], [-6.52, 3.07, 22.07], [-6.52, 0.0, 22.07], [-8.68, 6.14, 24.18], [-8.65, 3.08, 24.31], [-6.52, 3.04, 26.4], [-6.52, 0.05, 26.23], [-8.56, -0.0, 28.47], [-8.85, 3.0, 28.83], [-4.34, 0.2, 6.98], [-4.35, 2.99, 6.94], [-2.18, 3.08, 8.89], [-2.17, 6.14, 8.91], [-4.34, 0.03, 11.29], [-4.34, 3.04, 11.29], [-2.17, 3.07, 13.38], [-2.17, 0.0, 13.38], [-4.35, 0.0, 15.55], [-4.35, 3.07, 15.55], [-2.17, 3.07, 17.72], [-2.17, 0.0, 17.72], [-4.35, 0.0, 19.89], [-4.35, 3.07, 19.89], [-2.17, 3.07, 22.07], [-2.17, 0.0, 22.07], [-4.35, 6.14, 24.18], [-4.39, 3.08, 24.31], [-2.2, 3.08, 26.65], [-2.31, 6.11, 26.4], [-4.47, -0.01, 28.48], [-4.18, 3.01, 28.83], [-13.03, 0.2, 6.98], [-0.0, 2.99, 6.94], [-10.87, 3.08, 8.89], [-10.86, 6.14, 8.91], [-13.03, 0.03, 11.29], [-13.03, 3.04, 11.29], [-10.86, 3.07, 13.38], [-10.86, 0.0, 13.38], [0.0, 0.0, 15.55], [0.0, 3.07, 15.55], [-10.86, 3.07, 17.72], [-10.86, 0.0, 17.72], [0.0, 0.0, 19.89], [0.0, 3.07, 19.89], [-10.86, 3.07, 22.07], [-10.86, 0.0, 22.07], [-0.0, 0.0, 24.17], [-0.0, 3.06, 24.22], [-10.83, 3.08, 26.66], [-10.72, 6.11, 26.41], [-0.0, 6.14, 28.23], [-13.03, 3.18, 28.74], [-3.25, 2.61, 49.05], [-6.5, 3.57, 49.05], [-6.5, 5.28, 47.84], [-3.25, 0.89, 47.84], [-3.25, 3.83, 48.01], [-6.51, 2.34, 48.01], [-4.43, 5.0, 48.02], [-5.32, 1.18, 48.02], [-2.06, 5.0, 48.02], [-1.17, 1.18, 48.02], [-6.51, 3.36, 46.67], [-3.25, 2.82, 46.67], [-13.03, 5.8, 45.84], [-3.25, 0.38, 45.84], [-3.25, 2.34, 44.65], [-13.02, 3.84, 44.64], [-13.03, 0.78, 44.64], [-3.24, 5.4, 44.64], [-1.2, 1.88, 44.64], [-2.04, 4.3, 44.64], [-5.3, 1.87, 44.64], [-4.46, 4.32, 44.64], [-3.23, 0.35, 43.43], [-0.01, 5.84, 43.43], [-3.27, 2.76, 42.59], [-13.0, 3.42, 42.59], [-13.02, 5.39, 41.39], [-3.25, 0.79, 41.39], [-3.24, 3.86, 41.38], [-13.03, 2.32, 41.39], [-4.44, 4.96, 41.38], [-5.31, 1.22, 41.38], [-2.03, 4.95, 41.39], [-1.21, 1.23, 41.39], [-6.49, 3.42, 40.18], [-3.27, 2.76, 40.18], [-0.01, 5.84, 39.34], [-3.22, 0.34, 39.34], [-3.24, 2.32, 38.13], [-13.03, 3.86, 38.13], [-13.02, 0.79, 38.13], [-3.25, 5.39, 38.13], [-1.18, 1.89, 38.13], [-2.05, 4.29, 38.13], [-5.28, 1.88, 38.14], [-4.47, 4.3, 38.14], [-3.23, 0.35, 36.92], [-0.01, 5.84, 36.92], [-3.27, 2.76, 36.09], [-13.0, 3.42, 36.09], [-13.02, 5.39, 34.89], [-3.24, 0.78, 34.88], [-3.25, 3.85, 34.87], [-13.02, 2.33, 34.87], [-4.46, 4.95, 34.88], [-5.3, 1.22, 34.88], [-2.04, 4.94, 34.88], [-1.2, 1.24, 34.89], [-6.5, 3.44, 33.68], [-3.26, 2.74, 33.66], [-13.03, 5.86, 32.89], [-3.21, 0.33, 32.86], [-3.25, 2.29, 31.6], [-6.5, 3.89, 31.7], [-6.51, 0.76, 31.6], [-3.23, 5.39, 31.63], [-1.19, 1.9, 31.61], [-2.06, 4.24, 31.57], [-5.32, 1.89, 31.63], [-4.46, 4.31, 31.69], [-3.21, 0.37, 30.47], [-6.5, 5.77, 30.43], [-9.76, 2.61, 49.05], [-13.02, 3.57, 49.05], [-13.02, 5.28, 47.84], [-9.76, 0.89, 47.84], [-9.76, 3.83, 48.01], [-13.02, 2.34, 48.01], [-10.94, 5.0, 48.02], [-11.84, 1.18, 48.02], [-8.58, 5.0, 48.02], [-7.69, 1.18, 48.02], [-13.02, 3.36, 46.67], [-9.77, 2.82, 46.67], [-6.51, 5.8, 45.84], [-9.76, 0.38, 45.84], [-9.76, 2.34, 44.65], [-6.51, 3.84, 44.64], [-6.51, 0.78, 44.64], [-9.76, 5.4, 44.64], [-7.71, 1.88, 44.64], [-8.56, 4.3, 44.64], [-11.81, 1.87, 44.64], [-10.98, 4.32, 44.64], [-9.74, 0.35, 43.43], [-6.53, 5.84, 43.43], [-9.79, 2.76, 42.59], [-6.48, 3.42, 42.59], [-6.5, 5.39, 41.39], [-9.77, 0.79, 41.39], [-9.76, 3.86, 41.38], [-6.51, 2.32, 41.39], [-10.96, 4.96, 41.38], [-11.83, 1.22, 41.38], [-8.54, 4.95, 41.39], [-7.72, 1.23, 41.39], [-13.0, 3.42, 40.18], [-9.79, 2.76, 40.18], [-6.53, 5.84, 39.34], [-9.74, 0.34, 39.34], [-9.76, 2.32, 38.13], [-6.51, 3.86, 38.13], [-6.5, 0.79, 38.13], [-9.77, 5.39, 38.13], [-7.7, 1.89, 38.13], [-8.57, 4.29, 38.13], [-11.8, 1.88, 38.14], [-10.98, 4.3, 38.14], [-9.74, 0.35, 36.92], [-6.53, 5.84, 36.92], [-9.79, 2.76, 36.09], [-6.48, 3.42, 36.09], [-6.5, 5.4, 34.89], [-9.77, 0.79, 34.88], [-9.76, 3.85, 34.87], [-6.5, 2.32, 34.89], [-10.97, 4.95, 34.88], [-11.81, 1.23, 34.89], [-8.55, 4.94, 34.88], [-7.72, 1.24, 34.88], [-13.02, 3.42, 33.66], [-9.76, 2.74, 33.66], [-6.51, 5.84, 32.85], [-9.79, 0.33, 32.86], [-9.76, 2.29, 31.6], [-13.02, 3.87, 31.6], [-13.02, 0.78, 31.65], [-9.78, 5.39, 31.63], [-7.69, 1.89, 31.62], [-8.55, 4.31, 31.68], [-11.82, 1.9, 31.61], [-10.95, 4.24, 31.57], [-9.81, 0.38, 30.47], [-13.02, 5.77, 30.52]], "largest_force_eV_per_A": 0.037}, "notes_on_the_results": {"warnings": ["Spin–orbit coupling may close or invert PbSe's gap, so its edges may be out by a few tenths of an eV.", "The comparison with measurements had no search of the whole zone, and took every spin–orbit shift from r²SCAN, so it doesn't test how the edges of PbSe are found here."]}, "run_times": ["structure search with the learned potential PET-MAD and D3 (210 atoms): 861 s on 16 vCPUs (AMD EPYC).", "r²SCAN+rVV10 potentials and edges of a bulk crystal in our DFT code, 2 runs (2 to 12 atoms): 4 to 7 s each on 16 vCPUs (AMD EPYC).", "HSE06 band edges of a bulk crystal in our DFT code, 2 runs (2 to 12 atoms): 6 to 29 s each on 16 vCPUs (AMD EPYC, Intel Xeon).", "r²SCAN+rVV10 relaxation of a slab in our DFT code, 3 runs (66 to 210 atoms): 104 to 1,983 s each on 16 vCPUs (Intel Xeon).", "r²SCAN+rVV10 single point of a slab in our DFT code, 3 runs (66 to 210 atoms): 71 to 455 s each on 16 vCPUs (Intel Xeon).", "HSE06 band edges of PbSe, at listed points and over the zone, in our DFT code (2 atoms): 9 s on 16 vCPUs (Intel Xeon).", "HSE06 band edges of PbSe over the zone, without and with spin–orbit coupling, each started from r²SCAN, in our DFT code (2 atoms): 41 s on 16 vCPUs (Intel Xeon).", "HSE06 band edges of HfSiO₄, at listed points and over the zone, in our DFT code (12 atoms): 19 s on 16 vCPUs (AMD EPYC)."]}